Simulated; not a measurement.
{"series": "Wet etching by water, helped by ethylenediamine, with 3 further water molecules: Si–CH₃, with OH or OSiH₃ on the centre", "what_changes": "the number of OSiH₃ groups on the centre", "about": "These values are gathered from the members' own records, and the series may have further members that aren't given here. A pair of members is compared in the methods that have both. The methods disagree on it if two put it in opposite orders, each by more than any stated margin, and it's otherwise too close to tell if one is within that margin. Signs are counted likewise. A percentage is null where the mean size is within the margin. Agreement between methods doesn't show that they're right.", "quantities": [{"quantity": "the free-energy barrier at 25 °C, in kJ/mol, as the largest rise from the separate reactants, their complex or an intermediate", "methods_and_checks": ["Each cluster is a free molecule, whose name gives the bond that breaks after a dash, or as atoms 1 and 2 of its SMILES, and one step's rate isn't a film's etch rate. The functionals' values are def2-TZVPD single points by PySCF 2.15.1, in SMD water unless another continuum is named, on B3LYP-D4's structures, which a learned potential proposed, and with B3LYP-D4's vibrations. Any CCSD(T) is Psi4 1.11's DLPNO, with MP2's correction to the basis limit and ωB97M-V's solvation. The separate reactants are the cluster alone, and the etchant with its waters, each at 1 mol/L but for water, which is pure. Every method's barrier is along the path whose top is the lowest found by ωB97M-V, though it may start from a minimum beside that path, and every method's highest free energy is on that same path, which needn't be the lowest by the other methods. These calculations missed their check against measurements. ωB97M-V's barriers are 13 kJ/mol (17%) off on average for molecules in water, and order 49 of 53 clearly different pairs rightly, but its differences are about as far off as the measured ones are large. Against films' etch rates it's 27 kJ/mol (30%) off for Si, Ge and their compounds, and 44 (54%) too low for metals' oxides. It orders only 24 of 35 clear pairs of films rightly, and wrongly makes nitride faster than silica in dilute HF, and Ge slower than Si in H₂O₂.", "Water's own path also runs in such a bath, so a barrier above water's doesn't mean that this etchant slows the step."], "members": [{"member": "Si(OH)₃–CH₃", "note": "Associative.", "ωB97M-V": 153.5, "PBE0-D3(BJ)": 151.0, "r²SCAN-D4": 145.3, "LC-ωPBE-D3(BJ)": 165.8, "ωB97M-V in C-PCM": 150.0}, {"member": "Si(OSiH₃)(OH)₂–CH₃", "note": "Associative.", "ωB97M-V": 147.9, "PBE0-D3(BJ)": 147.8, "r²SCAN-D4": 140.4, "LC-ωPBE-D3(BJ)": 154.6, "ωB97M-V in C-PCM": 148.0}, {"member": "Si(OSiH₃)₂(OH)–CH₃", "note": "Associative.", "ωB97M-V": 153.0, "PBE0-D3(BJ)": 151.4, "r²SCAN-D4": 143.4, "LC-ωPBE-D3(BJ)": 160.1, "ωB97M-V in C-PCM": 152.6}, {"member": "Si(OSiH₃)₃–CH₃", "note": "Associative.", "ωB97M-V": 154.7, "PBE0-D3(BJ)": 153.7, "r²SCAN-D4": 147.4, "LC-ωPBE-D3(BJ)": 160.5, "ωB97M-V in C-PCM": 157.7}], "agreement": {"margin": 4.0, "all methods": {"on_each_member's_sign": {"agree": 4, "disagree": 0}, "on_each_pair's_order": {"agree": 1, "disagree": 1, "too_close_to_tell": 4}}, "PBE0-D3(BJ) against ωB97M-V": {"on_each_member's_sign": {"agree": 4, "disagree": 0}, "on_each_pair's_order": {"agree": 1, "disagree": 0, "too_close_to_tell": 5}, "mean_difference": -1.3, "mean_absolute_difference_as_percent_of_the_mean_size": 0.9, "mean_absolute_difference_in_changes_between_members_as_percent_of_their_mean_size": null}, "r²SCAN-D4 against ωB97M-V": {"on_each_member's_sign": {"agree": 4, "disagree": 0}, "on_each_pair's_order": {"agree": 2, "disagree": 0, "too_close_to_tell": 4}, "mean_difference": -8.15, "mean_absolute_difference_as_percent_of_the_mean_size": 5.4, "mean_absolute_difference_in_changes_between_members_as_percent_of_their_mean_size": null}, "LC-ωPBE-D3(BJ) against ωB97M-V": {"on_each_member's_sign": {"agree": 4, "disagree": 0}, "on_each_pair's_order": {"agree": 3, "disagree": 0, "too_close_to_tell": 3}, "mean_difference": 7.98, "mean_absolute_difference_as_percent_of_the_mean_size": 5.2, "mean_absolute_difference_in_changes_between_members_as_percent_of_their_mean_size": null}, "ωB97M-V in C-PCM against ωB97M-V": {"on_each_member's_sign": {"agree": 4, "disagree": 0}, "on_each_pair's_order": {"agree": 2, "disagree": 0, "too_close_to_tell": 4}, "mean_difference": -0.2, "mean_absolute_difference_as_percent_of_the_mean_size": 1.1, "mean_absolute_difference_in_changes_between_members_as_percent_of_their_mean_size": null}}}, {"quantity": "the path's highest free energy above the separate reactants at 25 °C, in kJ/mol", "methods_and_checks": ["Each cluster is a free molecule, whose name gives the bond that breaks after a dash, or as atoms 1 and 2 of its SMILES, and one step's rate isn't a film's etch rate. The functionals' values are def2-TZVPD single points by PySCF 2.15.1, in SMD water unless another continuum is named, on B3LYP-D4's structures, which a learned potential proposed, and with B3LYP-D4's vibrations. Any CCSD(T) is Psi4 1.11's DLPNO, with MP2's correction to the basis limit and ωB97M-V's solvation. The separate reactants are the cluster alone, and the etchant with its waters, each at 1 mol/L but for water, which is pure. Every method's barrier is along the path whose top is the lowest found by ωB97M-V, though it may start from a minimum beside that path, and every method's highest free energy is on that same path, which needn't be the lowest by the other methods. These calculations missed their check against measurements. ωB97M-V's barriers are 13 kJ/mol (17%) off on average for molecules in water, and order 49 of 53 clearly different pairs rightly, but its differences are about as far off as the measured ones are large. Against films' etch rates it's 27 kJ/mol (30%) off for Si, Ge and their compounds, and 44 (54%) too low for metals' oxides. It orders only 24 of 35 clear pairs of films rightly, and wrongly makes nitride faster than silica in dilute HF, and Ge slower than Si in H₂O₂.", "Water's own path also runs in such a bath, so a barrier above water's doesn't mean that this etchant slows the step."], "members": [{"member": "Si(OH)₃–CH₃", "ωB97M-V": 153.5, "PBE0-D3(BJ)": 151.0, "r²SCAN-D4": 145.3, "LC-ωPBE-D3(BJ)": 165.8, "ωB97M-V in C-PCM": 150.0}, {"member": "Si(OSiH₃)(OH)₂–CH₃", "ωB97M-V": 147.9, "PBE0-D3(BJ)": 145.0, "r²SCAN-D4": 137.1, "LC-ωPBE-D3(BJ)": 154.6, "ωB97M-V in C-PCM": 148.0}, {"member": "Si(OSiH₃)₂(OH)–CH₃", "ωB97M-V": 153.0, "PBE0-D3(BJ)": 151.4, "r²SCAN-D4": 143.4, "LC-ωPBE-D3(BJ)": 160.1, "ωB97M-V in C-PCM": 152.6}, {"member": "Si(OSiH₃)₃–CH₃", "ωB97M-V": 154.7, "PBE0-D3(BJ)": 153.7, "r²SCAN-D4": 147.4, "LC-ωPBE-D3(BJ)": 160.5, "ωB97M-V in C-PCM": 157.7}], "agreement": {"margin": 4.0, "all methods": {"on_each_member's_sign": {"agree": 4, "disagree": 0}, "on_each_pair's_order": {"agree": 2, "disagree": 1, "too_close_to_tell": 3}}, "PBE0-D3(BJ) against ωB97M-V": {"on_each_member's_sign": {"agree": 4, "disagree": 0}, "on_each_pair's_order": {"agree": 3, "disagree": 0, "too_close_to_tell": 3}, "mean_difference": -2.0, "mean_absolute_difference_as_percent_of_the_mean_size": 1.3, "mean_absolute_difference_in_changes_between_members_as_percent_of_their_mean_size": null}, "r²SCAN-D4 against ωB97M-V": {"on_each_member's_sign": {"agree": 4, "disagree": 0}, "on_each_pair's_order": {"agree": 3, "disagree": 0, "too_close_to_tell": 3}, "mean_difference": -8.97, "mean_absolute_difference_as_percent_of_the_mean_size": 5.9, "mean_absolute_difference_in_changes_between_members_as_percent_of_their_mean_size": null}, "LC-ωPBE-D3(BJ) against ωB97M-V": {"on_each_member's_sign": {"agree": 4, "disagree": 0}, "on_each_pair's_order": {"agree": 3, "disagree": 0, "too_close_to_tell": 3}, "mean_difference": 7.98, "mean_absolute_difference_as_percent_of_the_mean_size": 5.2, "mean_absolute_difference_in_changes_between_members_as_percent_of_their_mean_size": null}, "ωB97M-V in C-PCM against ωB97M-V": {"on_each_member's_sign": {"agree": 4, "disagree": 0}, "on_each_pair's_order": {"agree": 2, "disagree": 0, "too_close_to_tell": 4}, "mean_difference": -0.2, "mean_absolute_difference_as_percent_of_the_mean_size": 1.1, "mean_absolute_difference_in_changes_between_members_as_percent_of_their_mean_size": null}}}]}